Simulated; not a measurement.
{"property": "segregation of a dopant, solute or vacancy to a planar fault", "host": "RhAl", "host_structure": "B2", "fault": "antiphase boundary on (1 1 0), with a shift of 1/2[1 -1 1]", "guest": "Ni on a site of Al", "series": ["Guests on sites of Al at the antiphase boundary on (1 1 0), with a shift of 1/2[1 -1 1] in B2 RhAl"], "definition": "A segregation energy is that of the cell with the guest at a site, less that with it at the reference, 11.6 Å from the fault's middle. A negative one means that the fault binds the guest. As the clean fault relaxed, its two sides moved 0.8 Å sideways from the ideal structure's.", "method": "r²SCAN, with plane waves and PAW, in a fixed periodic cell of 132 sites, in which the faults lie 23 Å apart and the guest 8.4 Å from its images. The learned potential PET-MAD, which knows no charge, relaxed 15 starts, with the guest or its neighbours pushed off each site. r²SCAN relaxed every atom, from each ideal site, keeping each start's symmetry. The plane waves faded out smoothly about a cutoff of 480 eV, with Gaussian smearing of 0.2 eV, and energies are taken to zero width. It was relaxed on 3×3×1 k-points, and its energy is on 9×8×2. The DFT code's search for lower electronic states ran on each final structure, on the coarser mesh, and included magnetic ones. PBEsol and RPBE repeated the main sites as single points on r²SCAN's structures, at 360 and 360 eV. The structures were scaled by 0.998 for PBEsol and 1.014 for RPBE, which brings the pure host to that functional's own volume. There is no spin–orbit coupling, and no vibration or temperature. Neighbours are listed out to 3.15 Å, or to 1.22 times the nearest one's distance if that is more.", "known_errors": "These segregation energies haven't been checked against measurements. Wider or longer cells, or denser k-meshes, moved the energies of ten substitutional solutes in nonmagnetic elemental metals by 0.005 eV (5%) on average, and at most by 0.02. Larger cells weren't tried in compounds. A search with three times the starts and no symmetry changed one of 13 cases drawn at random, none of them an interstitial, by over 0.01 eV. That was Ni in TiN, by 0.06, which can leave its site in several directions. A metal's expansion is an estimate, corrected by the finer mesh's stress and a guessed stiffness, and can differ by 0.05 Å from its relaxed structure's.", "doubts": ["Some of these results are doubtful; see the notes after them."], "segregation_energy_on_the_site_nearest_the_fault's_middle_eV": {"r2SCAN": 0.333, "PBEsol": 0.454, "RPBE": 0.417}, "agreement": "The methods agree on the sign. They span 0.121, or 30% of their mean size.", "lowest_site_near_the_fault": {"height_ang": 5.31, "segregation_energy_eV": {"r2SCAN": 0.248, "PBEsol": 0.287, "RPBE": 0.281}}, "sites": [{"height_ang": 1.07, "segregation_energy_eV": {"r2SCAN": 0.333, "PBEsol": 0.454, "RPBE": 0.417}, "r2SCAN": {"without_the_guest": {"neighbours_ang": "1 Rh at 2.560, 2 Rh at 2.568, 2 Rh at 2.594, 2 Rh at 2.648, 2 Al at 2.847, 1 Al at 2.946, 2 Al at 2.979, 1 Al at 3.026", "bader_charge_e": 2.0}, "neighbours_ang": "1 Rh at 2.529, 2 Rh at 2.574, 2 Rh at 2.623, 2 Al at 2.680, 2 Rh at 2.739, 1 Al at 2.937, 1 Al at 2.942, 1 Al at 3.007, 1 Al at 3.074", "move_off_the_site_ang": 0.12, "bader_charge_e": 0.08, "moment_muB": 0.95, "segregation_on_the_coarser_mesh_eV": 0.317}}, {"height_ang": 3.18, "segregation_energy_eV": {"r2SCAN": 0.339, "PBEsol": 0.362, "RPBE": 0.365}, "r2SCAN": {"without_the_guest": {"neighbours_ang": "2 Rh at 2.518, 4 Rh at 2.580, 2 Rh at 2.621, 1 Al at 2.946, 2 Al at 2.979, 1 Al at 2.987, 1 Al at 3.003, 1 Al at 3.026", "bader_charge_e": 2.14}, "neighbours_ang": "2 Rh at 2.529, 2 Rh at 2.582, 2 Rh at 2.595, 2 Rh at 2.624, 1 Al at 2.915, 1 Al at 2.935, 2 Al at 2.953, 1 Al at 2.961, 1 Al at 3.007", "move_off_the_site_ang": 0.01, "bader_charge_e": 0.19, "moment_muB": 0.89, "segregation_on_the_coarser_mesh_eV": 0.31}}, {"height_ang": 5.31, "segregation_energy_eV": {"r2SCAN": 0.248, "PBEsol": 0.287, "RPBE": 0.281}, "r2SCAN": {"without_the_guest": {"neighbours_ang": "2 Rh at 2.539, 4 Rh at 2.580, 2 Rh at 2.595, 3 Al at 2.979, 2 Al at 2.986, 1 Al at 3.003", "bader_charge_e": 2.15}, "neighbours_ang": "2 Rh at 2.564, 2 Rh at 2.591, 3 Rh at 2.596, 1 Rh at 2.600, 1 Al at 2.923, 1 Al at 2.932, 2 Al at 2.946, 1 Al at 2.968, 1 Al at 2.982", "move_off_the_site_ang": 0.02, "bader_charge_e": 0.2, "moment_muB": 0.93, "segregation_on_the_coarser_mesh_eV": 0.228}}, {"height_ang": 9.53, "segregation_energy_eV": {"r2SCAN": 0.024}, "r2SCAN": {"without_the_guest": {"neighbours_ang": "2 Rh at 2.570, 6 Rh at 2.580, 5 Al at 2.979, 1 Al at 2.984", "bader_charge_e": 2.15}, "neighbours_ang": "2 Rh at 2.589, 6 Rh at 2.597, 2 Al at 2.934, 4 Al at 2.942", "move_off_the_site_ang": 0.0, "bader_charge_e": 0.16, "moment_muB": 0.83, "segregation_on_the_coarser_mesh_eV": 0.015}}, {"height_ang": 11.64, "role": "the reference", "stands_at_eV": 0.0, "r2SCAN": {"without_the_guest": {"neighbours_ang": "8 Rh at 2.579, 6 Al at 2.979", "bader_charge_e": 2.15}, "neighbours_ang": "8 Rh at 2.596, 6 Al at 2.938", "move_off_the_site_ang": 0.0, "bader_charge_e": 0.16, "moment_muB": 0.81}}], "relaxation_volume_at_the_reference_from_the_cell's_pressure_r2SCAN_ang3": -2.0, "clean_fault_r2SCAN": {"energy_mJ_per_m2": 744, "expansion_along_the_normal_ang": 0.2, "volume_for_each_site_ang3": 13.33}, "perfect_crystal_r2SCAN": {"space_group": "Pm-3m (221)", "unstrained_cell_to_which_the_indices_refer": {"a_ang": 2.979, "b_ang": 2.979, "c_ang": 2.979, "alpha": 90.0, "beta": 90.0, "gamma": 90.0}, "bulk_modulus_at_fixed_shape_and_sites_GPa": 213}, "structures_r2SCAN": {"about": "The atoms are those nearest the guest, in Å from it, with z along the fault's normal.", "cell_ang": [[0.0, 8.425, 0.0], [-8.936, 0.0, 0.0], [-1.489, 0.828, 23.366]], "at_a_height_of_1.07_ang": ["Ni 0.000 0.000 0.000", "Rh 0.003 1.210 -2.220", "Rh -1.488 -2.088 0.213", "Rh 1.490 -2.087 0.212", "Rh -1.475 2.161 0.178", "Rh 1.477 2.161 0.179", "Al -1.453 -0.913 -2.057", "Al 1.457 -0.912 -2.057", "Rh 1.493 -0.034 2.295", "Rh -1.491 -0.033 2.297", "Al -2.935 0.030 0.118", "Al 2.940 0.031 0.117", "Al 0.001 2.046 2.203", "Al 0.002 -2.120 2.226", "Rh 0.003 -3.053 -2.192", "Rh -2.965 1.159 -2.186", "Rh 2.971 1.159 -2.187", "Al 0.002 -4.182 0.114", "Al -1.498 3.297 -2.117", "Al 1.501 3.297 -2.116", "Al -2.971 2.076 2.216", "Al 2.974 2.076 2.217", "Al -2.977 -2.137 2.227", "Al 2.980 -2.137 2.227", "Al 0.002 -0.040 4.347", "Rh 0.002 -0.871 -4.289", "Al -1.489 1.234 -4.229", "Al 1.493 1.234 -4.229"], "at_the_reference": ["Ni 0.000 0.000 0.000", "Rh 1.497 0.000 2.118", "Rh -1.497 0.000 -2.118", "Rh -1.499 0.000 2.119", "Rh 1.499 0.000 -2.119", "Rh 1.500 -2.121 -0.001", "Rh 1.500 2.121 -0.001", "Rh -1.500 -2.121 0.001", "Rh -1.500 2.121 0.001", "Al 0.000 -2.077 -2.076", "Al 0.000 2.077 2.076", "Al 0.000 -2.078 2.076", "Al 0.000 2.078 -2.076", "Al 2.939 0.000 0.000", "Al -2.939 0.000 0.000", "Al 2.973 2.105 2.102", "Al -2.973 -2.105 -2.102", "Al 2.973 -2.106 2.103", "Al 2.974 -2.105 -2.103", "Al -2.974 2.105 2.103", "Al -2.973 2.106 -2.103", "Al 2.975 2.106 -2.103", "Al -2.975 -2.106 2.103", "Al -0.001 -0.002 4.211", "Al 0.001 0.002 -4.211", "Al 0.000 4.213 0.000"]}, "notes_on_the_results": {"doubts": ["In PBEsol the largest moments at the main sites are 0, 0, 0 and 0 μB, unlike r²SCAN's, so its energies are of another magnetic state.", "In RPBE the largest moments at the main sites are 0, 0.38, 0.25 and 0.39 μB, unlike r²SCAN's, so its energies are of another magnetic state."]}, "run_times": ["r²SCAN relaxation of the perfect crystal, in the DFT code (2 atoms): 13 s on 8 vCPUs (AMD EPYC).", "a search of a boundary's structures on the learned potential PET-MAD (22 atoms): 45 s on 16 vCPUs (AMD EPYC).", "r²SCAN relaxation of a fault, with single points of it and of the perfect crystal, in the DFT code (22 atoms): 514 s on 16 vCPUs (AMD EPYC).", "a search of a guest's sites and forms on the learned potential PET-MAD (132 atoms): 28 s on 16 vCPUs (Intel Xeon).", "r²SCAN runs of the wide cell without a guest, in the DFT code, 2 runs (132 atoms): 329 to 844 s each on 16 vCPUs (AMD EPYC, Intel Xeon).", "r²SCAN relaxation and single point of a guest at one site, in the DFT code, 5 runs (132 atoms): 4,927 to 10,657 s each on 32 vCPUs (AMD EPYC, Intel Xeon).", "PBEsol search for the perfect crystal's volume, in the DFT code (2 atoms): 5 s on 8 vCPUs (AMD EPYC).", "PBEsol single points on r²SCAN's structures, in the DFT code, 4 runs (132 atoms): 32 to 51 s each on one H100.", "RPBE search for the perfect crystal's volume, in the DFT code (2 atoms): 7 s on 8 vCPUs (AMD EPYC).", "RPBE single points on r²SCAN's structures, in the DFT code (132 atoms): 2,619 s on 16 vCPUs (Intel Xeon).", "RPBE single points on r²SCAN's structures, in the DFT code, 3 runs (132 atoms): 51 to 64 s each on one H100."]}